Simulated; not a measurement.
{"formula": "Hf4RhIn", "space_group": "P4/mmm", "property": "orbital make-up of the electronic states", "method": {"name": "r²SCAN, with Löwdin's projections of the states", "program": "our DFT code", "known_error": "In our tests on 61 crystals, our DFT code and VASP agreed within 0.05 eV on a centre and 1 point on a share nine times in ten, but another choice of orbitals often changes a share by 10 to 60% of itself, and typically moves a centre by 0.1 eV, or by 0.3 for an early metal's d and 0.7 for a metal's p."}, "notes": ["Our DFT code projects the states on free atoms' orbitals, made orthogonal by Löwdin's method, and our own script averages over energy, so counts and shares are approximate.", "A shell's centre is the mean energy of the middle 80% of its filled states, over all its element's atoms, and its marks are the means around their 10% and 90% points. Its count includes its share of the bonds, so a formally empty shell has one too.", "Energies are from the Fermi level, and states are counted down to −12 eV, or −17 for Hf 5d, In 5s and In 5p. A shell may have gaps between its marks, so its centre is a mean and needn't be a level. Weight in a distant band can pull a mark far out, and the centre too.", "Densities of states are of both spins, and are converged to about 5%, except beside narrow peaks and in dips. Those at the Fermi level are averaged over about 0.1 eV, so beside a steep edge they take in its tail.", "The rest of the states lies in shells that aren't named, such as most elements' outer s, or in no orbital, as between the atoms. Most metals' empty p shells aren't projected on, so their neighbours' counts and shares take in part of that weight.", "These states are calculated without spin–orbit coupling, which would split Hf 5d and In 5p."], "structure": {"cell": {"a": 3.248, "c": 11.594}, "sites": [["Hf", "2g", 0, 0, 0.3181], ["Hf", "2h", 0.5, 0.5, 0.1418], ["Rh", "1a", 0, 0, 0], ["In", "1d", 0.5, 0.5, 0.5]], "relaxed_in": "r²SCAN", "starting_structure": "a guess, made by putting other elements into another crystal's structure, and relaxing or resizing it with learned potentials"}, "values": {"filled_shells": {"Hf 5d": {"electrons_per_atom": 3.0, "centre_eV": -1.96, "lower_mark_eV": -4.4, "upper_mark_eV": -0.5}, "Rh 4d": {"electrons_per_atom": 8.3, "centre_eV": -3.18, "lower_mark_eV": -4.4, "upper_mark_eV": -1.5}, "In 5s": {"electrons_per_atom": 1.1, "centre_eV": -6.34, "lower_mark_eV": -8.7, "upper_mark_eV": -2.9}, "In 5p": {"electrons_per_atom": 2.3, "centre_eV": -3.08, "lower_mark_eV": -6.8, "upper_mark_eV": -0.7}}, "states_at_the_fermi_level_per_eV_per_atom": 0.57, "mean_states_per_eV_per_atom_in_ranges_from_the_fermi_level": {"−1.5 to 0 eV": 0.86, "−0.3 to 0 eV": 0.64, "0 to 0.3 eV": 0.59, "0 to 1.5 eV": 0.75}, "shares_at_the_fermi_level_percent": {"Hf 5d": 65, "Rh 4d": 11, "In 5p": 10, "In 5s": 1, "the rest": 13}, "states_at_the_fermi_level_per_eV_per_atom_of_its_element": {"Hf 5d": 0.55, "Rh 4d": 0.38, "In 5s": 0.024, "In 5p": 0.35}}, "ground_state": {"method": "r²SCAN", "program": "our DFT code", "energy_above_hull_meV_per_atom": 0, "magnetic_order": "none"}, "notes_on_the_results": {"notes": ["Within 1.5 eV of the Fermi level the density of states, per eV and atom and averaged over about 0.1 eV, is highest (1.47) at the upper end of that range. Within 1.5 eV of the Fermi level it is lowest (0.50) at +0.95 eV."]}, "run_times": {"this_property": ["Our DFT code, r²SCAN single point with density of states (6 atoms, 363 k-points, 2,400-point k-mesh for the density of states): 51 s on 4 vCPUs (AMD EPYC)."]}}